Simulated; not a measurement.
{"formula": "Ba7Bi(BO3)6", "space_group": "R-3", "property": "orbital make-up of the electronic states", "method": {"name": "r²SCAN, with Löwdin's projections of the states", "program": "our DFT code", "known_error": "In our tests on 61 crystals, our DFT code and VASP agreed within 0.05 eV on a centre and 1 point on a share nine times in ten, but another choice of orbitals often changes a share by 10 to 60% of itself, and typically moves a centre by 0.1 eV, or by 0.3 for an early metal's d and 0.7 for a metal's p."}, "notes": ["Our DFT code projects the states on free atoms' orbitals, made orthogonal by Löwdin's method, and our own script averages over energy, so counts and shares are approximate.", "A shell's centre is the mean energy of the middle 80% of its filled states, over all its element's atoms, and its marks are the means around their 10% and 90% points. Its count includes its share of the bonds, so a formally empty shell has one too.", "What a shell has below the lowest energy that is counted, as in the 2s bands of N, O and F, is left out, so its count can be short.", "Energies are from the valence-band top, and states are counted down to −12 eV, or −17 for Ba 5p and Bi 6s. A shell may have gaps between its marks, so its centre is a mean and needn't be a level. Weight in a distant band can pull a mark far out, and the centre too.", "The shares of the highest filled and the lowest empty state are means over any states that are degenerate with them. Those within 0.3 eV can differ, since a flatter band nearby can outweigh that state.", "The rest of the states lies in shells that aren't named, such as most elements' outer s, or in no orbital, as between the atoms. Most metals' empty p shells aren't projected on, so their neighbours' counts and shares take in part of that weight.", "The empty d shell of Ba is projected on for the shares, and not for the counts.", "The d shell of Ba is wide enough to take in part of the neighbours' states, so its weight in the filled states can be too high.", "These states are calculated without spin–orbit coupling, which would split Ba 5p and Bi 6p.", "The remaining notes are on the crystal's structure and ground state.", "r²SCAN can choose the wrong magnetic order, or give one to a crystal that really has none."], "caution": "The crystal's structure or ground state is in some doubt; see the notes after the results.", "values": {"filled_shells": {"Ba 5p": {"electrons_per_atom": 5.9, "centre_eV": -11.06, "lower_mark_eV": -11.3, "upper_mark_eV": -9.9}, "Bi 6s": {"electrons_per_atom": 1.6, "centre_eV": -8.89, "lower_mark_eV": -10.9, "upper_mark_eV": -1.0}, "Bi 6p": {"electrons_per_atom": 1.3, "centre_eV": -5.11, "lower_mark_eV": -7.1, "upper_mark_eV": -2.4}, "B 2p": {"electrons_per_atom": 1.1, "centre_eV": -4.38, "lower_mark_eV": -6.4, "upper_mark_eV": -3.3}, "O 2p": {"electrons_per_atom": 5.1, "centre_eV": -2.86, "lower_mark_eV": -5.7, "upper_mark_eV": -1.0}}, "shares_within_0.3_eV_of_the_valence_band_top_percent": {"O 2p": 78, "Bi 6s": 16, "Ba 5d": 2, "B 2p": 1, "the rest": 4}, "shares_within_0.3_eV_of_the_conduction_band_bottom_percent": {"O 2p": 75, "Bi 6s": 17, "Ba 5d": 2, "B 2p": 1, "the rest": 4}, "shares_of_the_highest_filled_state_percent": {"O 2p": 78, "Bi 6s": 17, "Ba 5d": 1, "B 2p": 1, "the rest": 3}, "shares_of_the_lowest_empty_state_percent": {"O 2p": 75, "Bi 6s": 16, "Ba 5d": 2, "B 2p": 1, "the rest": 5}}, "structure": {"cell": {"a": 13.221, "c": 9.695}, "sites": [["Ba", "3a", 0, 0, 0], ["Ba", "18f", 0.0353, 0.4639, 0.305], ["Bi", "3b", 0, 0, 0.5], ["B", "18f", 0.0571, 0.1972, 0.2479], ["O", "18f", -0.0055, 0.745, 0.8083], ["O", "18f", 0.034, 0.1658, 0.3887], ["O", "18f", 0.0413, 0.8684, 0.1766]], "relaxed_in": "r²SCAN", "starting_structure": "a guess, made by putting other elements into another crystal's structure, and relaxing or resizing it with learned potentials"}, "ground_state": {"method": "r²SCAN", "program": "our DFT code", "energy_above_hull_meV_per_atom": 0, "magnetic_order": "antiferromagnetic", "kind_of_order_is_decided_in_this_method": false}, "notes_on_the_results": {"notes": ["The highest energy at which Ba 5p holds most of the states is −10.67 eV, and the next band begins 0.10 eV above that.", "The remaining notes are on the crystal's structure and ground state.", "The magnetic order is undecided, since the lowest states are too close to rank with confidence. Each spin is spread over several atoms or lies between them. The spin density's absolute value adds up to 1.18 μB per formula unit, and the moments within atomic spheres, without their signs, to 0.76. The state that counts as parallel spins has a net moment of 1.00 μB per formula unit.", "The gap depends on the order: in r²SCAN and on the same k-points, another state, with a net moment of 1.0 μB per formula unit, has a gap that is 0.08 eV narrower.", "The ground state's band edges weren't searched for again with spin–orbit coupling, so its gap with that may be too wide.", "In r²SCAN, a gap as narrow as this crystal's is often half the real one, or less.", "By the formula's charges, its Bi has a partly filled s shell, so in the real crystal those ions may split into two valences, and have no moments. In our tests the lowest forms of BaBiO₃, SrBiO₃ and BiO₂ had two Bi sites and no moments."]}, "run_times": {"this_property": ["Our DFT code, r²SCAN single point with density of states, 2 runs (64 atoms, 3×3×3 k-mesh, 6×6×6 k-mesh for the density of states, spin-polarised): 7.5 to 8.8 min each on 16 vCPUs (Intel Xeon).", "Of these, the runs added for the analysis of the shells (methods run: r²SCAN) used 2.4 vCPU-hours.", "Of these, the runs added for the analysis of the band edges (methods run: r²SCAN) used 2.0 vCPU-hours.", "A calculation may also rest on runs that weren't added for it."]}}